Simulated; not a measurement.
{"formula": "Pb3Gd8O8", "space_group": "C2/m", "property": "altermagnetism and spin splitting", "method": {"name": "r²SCAN", "program": "dft", "known_error": "Its classing of a given order agreed with a second analysis for all 137 antiferromagnets in our tests, so it is as sure as the calculated order and structure."}, "notes": ["These values belong to the calculated collinear order, which may well not be the real one, and another order would have others.", "The values leave out spin–orbit coupling.", "The remaining notes are on the crystal's structure and ground state.", "Without a U, r²SCAN can turn an insulating oxide or halide with moments into a metal.", "r²SCAN can choose the wrong magnetic order in a metal."], "caution": "The crystal's structure or ground state is in some doubt; see the notes after the results.", "structure": {"cell": {"a": 14.094, "b": 3.835, "c": 15.046, "beta": 111.13}, "sites": [["Pb", "2a", 0, 0, 0], ["Pb", "4i", 0.1628, 0, 0.251], ["Gd", "4i", 0.1202, 0, 0.6468], ["Gd", "4i", 0.2802, 0, 0.9137], ["Gd", "4i", 0.3556, 0, 0.5747], ["Gd", "4i", 0.4478, 0, 0.1799], ["O", "4i", 0.1212, 0, 0.7934], ["O", "4i", 0.168, 0, 0.5118], ["O", "4i", 0.2948, 0, 0.0679], ["O", "4i", 0.471, 0, 0.3673]], "relaxed_in": "r²SCAN", "starting_structure": "a guess, made by putting other elements into another crystal's structure, and relaxing or resizing it with learned potentials"}, "values": {"is_altermagnet": false, "largest_spin_moment_within_a_sphere_μB": 6.85}, "ground_state": {"method": "r²SCAN", "program": "dft", "energy_above_hull_meV_per_atom": 0, "magnetic_order": "antiferromagnetic", "kind_of_order_is_decided_in_this_method": false}, "notes_on_the_results": {"notes": ["In the calculated order, spins are opposed in half of the Gd2–Gd4 pairs at 3.57 Å and in half of the Gd2–Gd2 pairs at 3.57 Å. An element's sites are numbered as they come in the structure. The real crystal's pattern can be another.", "It isn't an altermagnet, since a translation takes one spin's atoms to the other's, which makes the two spins' bands the same at every k-point. None of the orders that were searched is one.", "The remaining notes are on the crystal's structure and ground state.", "The magnetic order is undecided, since the lowest states are too close to rank with confidence."]}}